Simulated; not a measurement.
{"series": "Thermal ALD on η₂-CuAl(001) with Al(CH3CH(CH2)CH3)3", "what_changes": "the metal's precursor", "about": "These values are gathered from the members' own records, and the series may have further members that aren't given here. A pair of members is compared in the methods that have both. The methods disagree on it if two put it in opposite orders, each by more than any stated margin, and it's otherwise too close to tell if one is within that margin. Signs are counted likewise. A percentage is null where the mean size is within the margin. Agreement between methods doesn't show that they're right.", "quantities": [{"quantity": "the lowest temperature at which the film grows, limited or not, in K", "methods_and_checks": ["Our own mean-field simulations of thermal ALD on one face of the film, every 25 °C from 50 to 650 °C, with rate constants from plane-wave DFT: rev-vdW-DF2's structures and vibrations, and each functional's single points. Doses are 10 Pa of the precursor for 2 s and 100 Pa of each co-reactant for 10 s. optB88-vdW is close kin to rev-vdW-DF2, and RPBE has no dispersion, which can give a molecule a false barrier to landing. The model has only the film's own surface and buries free carbon only where a quantity says so, so it can miss the decomposition that ends a real window. It assumes that by-products never return, so that an uphill cycle can run, that a dose of Si or B limits itself, and that just one layer of a compound film can react in a cycle, and mixes freely. It also assumes that H and a co-reactant's own species don't crowd the precursor's, though in DFT's layers they do. Many windows rest on that, so a note gives rev-vdW-DF2's value with shared crowding where it differs. Each cycle has its own list of steps, whose choice can change a carbon-bearing precursor's growth hundreds of times, and decide whether there is any. A full layer can jam, since a step's products need their whole size in it, which can give a false lack of growth. Growth can be very sensitive to those sizes: making one residue 7% smaller cut one cycle's a hundredfold, and giving fragments that differ only in H their own sizes, in place of one, moved some onsets by over 200 K, in several functionals alike. Growth counts as the film's where it's near its composition, the precursor doesn't go on depositing with its residues, and no one foreign solid stays favoured, with over one atom a nm² of its foreign elements on the face, through all the doses (in unlimited growth, the precursor's) of the last cycle, or of most of the last ones where they swing. One usually is after some dose, so a real film may be impure. Growth doesn't count as self-limited where a longer dose of the precursor, or of a co-reactant with Al or Zn, was found to raise the deposit steeply, to several layers. All four functionals put every checked deposition from a halide, a carbonyl or RuO4 too far uphill, by about half of its enthalpy's mean size, so a lack of growth, or etching, may be false even where they agree. This model missed our pass mark against published processes (70% of each outcome right, and temperatures within 50 K, better than guessing their median and 75% in order). So did an earlier version, whose cases guided its changes. It ran at its own doses, on flat faces, and is fitted to no case, but wasn't built blind to any. Growth counted, self-limited or not, at any temperature that the paper tried, unless one foreign solid stayed favoured. The figures are rev-vdW-DF2's. Its new cases are too few for a pass. Of 6 processes that grew the metal, it grew it in 3, but all of those are just old cases with one more dose. In 6 that grew an oxide or a nitride, it grew no metal, but nothing else either. For 7 precursors, its temperatures of decomposition were a mean 219 K from the published ones (42% of the absolute temperature; +162 K with its sign), or 120 K (23%; +40 K) if their carbon can become graphite, against 85 K for guessing their median. Many of the published ones are only upper bounds, and one is disputed. On the old cases, which are no test of the changes, it grew the metal in 19 of the 24 that did (RPBE in 4, and rev-vdW-DF2 in 2 if every adsorbate crowds every other), and wrongly in 3 of the 11 that didn't. It was off by 78 K (16%; +58 K) in 18 lowest reported temperatures of growth, against 47 K for guessing, and by 267 K (50%; +255 K) in 8 of decomposition, or 126 K (24%; +37 K) with graphite, against 86 K. Temperatures outside 50 to 650 °C count as those ends, and without graphite 9 of the 15 precursors didn't decompose below 650 °C. Most of the processes that grew the metal burn the ligands of Ru, Rh or Ir, and none confirms the model's growth from a chloride, or of a silicide or an aluminide. The model also missed our pass mark on published processes for Co, Cu, Ni, Pt, W and four nitrides, with no silicide or aluminide among them. They were listed beforehand, but the model was then changed after runs on closely related cycles, and a few weren't calculated. In rev-vdW-DF2 it grew the metal in 13 of 15 that did (7 if every adsorbate crowds every other, and 4 in RPBE), though two of those were only a Cu precursor's own decomposition. The count stayed at 13 until more of nitrogen's steps were added, which made it 14, but that came after these results had been seen, so the gain is no test. It grew the metal in just 2 of 12 more that had been set aside as poorer tests. It grew a conducting nitride in 2 of 10 that did, and only from 450 °C. Of 28 that gave an oxide, another nitride or nothing, it wrongly grew the conductor in 11 (4 with that crowding), and nothing in 14. With O₂ or O₃ as the only co-reactant, all 12 processes of Co, Cu, Ni and W really gave oxides, but it gave the metal in 7. It was off by a mean 122 K (23% of the absolute temperature; +89 K with its sign) in 11 lowest reported temperatures of growth, most of all on the nitrides, against 79 K for guessing their median. In 11 temperatures of decomposition, many only bounds and none on Cu or Ni, it was off by 264 K (51%; +264 K), or 135 K (26%; +84 K) with graphite, against 66 K. Those figures count as 650 °C the 2 that didn't grow below that, and the 7 that didn't decompose (1 with graphite)."], "members": [{"member": "Cu(P(CH3)3)(acac)", "note": "None up to 923 K in rev-vdW-DF2, r²SCAN+rVV10, optB88-vdW and RPBE. The cycles already deposit from 573 K in rev-vdW-DF2 (solid Al2O3) and 548 K in r²SCAN+rVV10 (solid Al2O3), and only the favouring of that solid keeps this from counting. How much of it would form wasn't calculated. Any metal from the precursor by itself grows at this compound face's rates, though it would soon cover the face, so such growth may be false. The precursor's carbon has no sink in the model's main runs, so any that stays shuts the face, and limits the growth by assumption. A lack of deposition by the precursor alone, or a window's upper end, is therefore no sign that it's stable. In the other limit, if its carbon can also become graphite with no barrier, which may be too easy, the precursor alone still stops up to 650 °C in rev-vdW-DF2. Other residues, or fragments that don't reach bare C, can still shut the face, so that is no sign of stability either. At 250 °C in r²SCAN+rVV10 the cycles don't settle, but swing, and their mean is given. Such swings need the model's uniform layer, and may not be real. Near or below the simulated amounts of O*, DFT's layers rebuild the face or react, so their saturation is unsure, and a real face may go on reacting."}, {"member": "Cu(P(CH3)3)Cp", "note": "None up to 923 K in rev-vdW-DF2 and RPBE. As the precursor lands, a ligand already lets go of much of its hold on the metal, so its binding includes that, and its first barriers aren't those of the whole molecule. Whether a search finds such a form is partly chance, and can make similar precursors' binding differ by over 2 eV. The precursor's carbon has no sink in the model's main runs, so any that stays shuts the face, and limits the growth by assumption. A lack of deposition by the precursor alone, or a window's upper end, is therefore no sign that it's stable. In the other limit, if its carbon can also become graphite with no barrier, which may be too easy, the precursor alone first goes on depositing at 475 °C in rev-vdW-DF2. Only bare C atoms and chains become graphite, so any other fragments can jam the face, and delay that by over 100 K. In rev-vdW-DF2 at 50 to 400 °C a dose converts or removes nearly all of the main solid in the one layer within reach, so with a deeper reach it might go on.", "optB88-vdW": 348.0}, {"member": "Cu(acac)2", "note": "None up to 923 K in rev-vdW-DF2, r²SCAN+rVV10, optB88-vdW and RPBE. Any metal from the precursor by itself grows at this compound face's rates, though it would soon cover the face, so such growth may be false. As the precursor lands, a ligand already lets go of much of its hold on the metal, so its binding includes that, and its first barriers aren't those of the whole molecule. Whether a search finds such a form is partly chance, and can make similar precursors' binding differ by over 2 eV. The precursor's carbon has no sink in the model's main runs, so any that stays shuts the face, and limits the growth by assumption. A lack of deposition by the precursor alone, or a window's upper end, is therefore no sign that it's stable. In the other limit, if its carbon can also become graphite with no barrier, which may be too easy, the precursor alone still stops up to 650 °C in rev-vdW-DF2. Other residues, or fragments that don't reach bare C, can still shut the face, so that is no sign of stability either. Near or below the simulated amounts of O*, DFT's layers rebuild the face or react, so their saturation is unsure, and a real face may go on reacting."}, {"member": "Cu(dmap)2", "note": "None up to 923 K in rev-vdW-DF2, r²SCAN+rVV10, optB88-vdW and RPBE. Any metal from the precursor by itself grows at this compound face's rates, though it would soon cover the face, so such growth may be false. As the precursor lands, a ligand already lets go of much of its hold on the metal, so its binding includes that, and its first barriers aren't those of the whole molecule. Whether a search finds such a form is partly chance, and can make similar precursors' binding differ by over 2 eV. The precursor's carbon has no sink in the model's main runs, so any that stays shuts the face, and limits the growth by assumption. A lack of deposition by the precursor alone, or a window's upper end, is therefore no sign that it's stable. In the other limit, if its carbon can also become graphite with no barrier, which may be too easy, the precursor alone first goes on depositing at 175 °C in rev-vdW-DF2. Only bare C atoms and chains become graphite, so any other fragments can jam the face, and delay that by over 100 K. At 200 °C in optB88-vdW the cycles don't settle, but swing, and their mean is given. Such swings need the model's uniform layer, and may not be real. In rev-vdW-DF2 at 250 to 300 °C a dose converts or removes nearly all of the main solid in the one layer within reach, so with a deeper reach it might go on. Near or below the simulated amounts of O*, DFT's layers rebuild the face or react, so their saturation is unsure, and a real face may go on reacting."}, {"member": "Cu(hfac)(cod)", "note": "None up to 923 K in rev-vdW-DF2, r²SCAN+rVV10, optB88-vdW and RPBE. As the precursor lands, a ligand already lets go of much of its hold on the metal, so its binding includes that, and its first barriers aren't those of the whole molecule. Whether a search finds such a form is partly chance, and can make similar precursors' binding differ by over 2 eV. The precursor's carbon has no sink in the model's main runs, so any that stays shuts the face, and limits the growth by assumption. A lack of deposition by the precursor alone, or a window's upper end, is therefore no sign that it's stable. In the other limit, if its carbon can also become graphite with no barrier, which may be too easy, the precursor alone still stops up to 650 °C in rev-vdW-DF2. Other residues, or fragments that don't reach bare C, can still shut the face, so that is no sign of stability either. Near or below the simulated amounts of F* and O*, DFT's layers rebuild the face or react, so their saturation is unsure, and a real face may go on reacting."}, {"member": "Cu(hfac)(vtms)", "note": "None up to 923 K in rev-vdW-DF2, r²SCAN+rVV10, optB88-vdW and RPBE. As the precursor lands, a ligand already lets go of much of its hold on the metal, so its binding includes that, and its first barriers aren't those of the whole molecule. Whether a search finds such a form is partly chance, and can make similar precursors' binding differ by over 2 eV. The precursor's carbon has no sink in the model's main runs, so any that stays shuts the face, and limits the growth by assumption. A lack of deposition by the precursor alone, or a window's upper end, is therefore no sign that it's stable. In the other limit, if its carbon can also become graphite with no barrier, which may be too easy, the precursor alone still stops up to 650 °C in rev-vdW-DF2. Other residues, or fragments that don't reach bare C, can still shut the face, so that is no sign of stability either. Near or below the simulated amounts of F* and O*, DFT's layers rebuild the face or react, so their saturation is unsure, and a real face may go on reacting."}, {"member": "Cu(hfac)2", "note": "None up to 923 K in rev-vdW-DF2, r²SCAN+rVV10, optB88-vdW and RPBE. As the precursor lands, a ligand already lets go of much of its hold on the metal, so its binding includes that, and its first barriers aren't those of the whole molecule. Whether a search finds such a form is partly chance, and can make similar precursors' binding differ by over 2 eV. The precursor's carbon has no sink in the model's main runs, so any that stays shuts the face, and limits the growth by assumption. A lack of deposition by the precursor alone, or a window's upper end, is therefore no sign that it's stable. In the other limit, if its carbon can also become graphite with no barrier, which may be too easy, the precursor alone still stops up to 650 °C in rev-vdW-DF2. Other residues, or fragments that don't reach bare C, can still shut the face, so that is no sign of stability either. Near or below the simulated amounts of F*, DFT's layers rebuild the face or react, so their saturation is unsure, and a real face may go on reacting."}, {"member": "[Cu(Me-amd)]2", "note": "None up to 923 K in rev-vdW-DF2, r²SCAN+rVV10, optB88-vdW and RPBE. In rev-vdW-DF2 it may lie at a temperature above 673 K whose equations couldn't be integrated. Any metal from the precursor by itself grows at this compound face's rates, though it would soon cover the face, so such growth may be false. As the precursor lands, a ligand already lets go of much of its hold on the metal, so its binding includes that, and its first barriers aren't those of the whole molecule. Whether a search finds such a form is partly chance, and can make similar precursors' binding differ by over 2 eV. The precursor's carbon has no sink in the model's main runs, so any that stays shuts the face, and limits the growth by assumption. A lack of deposition by the precursor alone, or a window's upper end, is therefore no sign that it's stable. In the other limit, if its carbon can also become graphite with no barrier, which may be too easy, the precursor alone first goes on depositing at 225 °C in rev-vdW-DF2. Only bare C atoms and chains become graphite, so any other fragments can jam the face, and delay that by over 100 K. At 225 °C in r²SCAN+rVV10, where no growth is given, Cu starts to deposit within 200 more cycles, though perhaps not as the pure film. A functional was run so long at one temperature at most, so growth may start late at others too. At 275 °C in optB88-vdW the cycles don't settle, but swing, and their mean is given. Such swings need the model's uniform layer, and may not be real. In rev-vdW-DF2 at 325 to 400 °C a dose converts or removes nearly all of the main solid in the one layer within reach, so with a deeper reach it might go on."}, {"member": "[Cu(iPr-amd)]2", "note": "None up to 923 K in r²SCAN+rVV10, optB88-vdW and RPBE. Perhaps lower in rev-vdW-DF2. With shared crowding, none. Any metal from the precursor by itself grows at this compound face's rates, though it would soon cover the face, so such growth may be false. As the precursor lands, a ligand already lets go of much of its hold on the metal, so its binding includes that, and its first barriers aren't those of the whole molecule. Whether a search finds such a form is partly chance, and can make similar precursors' binding differ by over 2 eV. The precursor's carbon has no sink in the model's main runs, so any that stays shuts the face, and limits the growth by assumption. A lack of deposition by the precursor alone, or a window's upper end, is therefore no sign that it's stable. In the other limit, if its carbon can also become graphite with no barrier, which may be too easy, the precursor alone first goes on depositing at 525 °C in rev-vdW-DF2. Only bare C atoms and chains become graphite, so any other fragments can jam the face, and delay that by over 100 K. Growth counts as self-limited at 525 to 650 °C in RPBE, though it's unlimited at a lower temperature. Only thresholds tell the two apart, so it may still rise in step with the dose. At 350 °C in optB88-vdW the cycles don't settle, but swing, and their mean is given. Such swings need the model's uniform layer, and may not be real.", "rev-vdW-DF2": 323.0}, {"member": "[CuCl]3", "note": "None up to 923 K in rev-vdW-DF2, r²SCAN+rVV10 and RPBE. For this halide the functionals may err downhill. rev-vdW-DF2's enthalpy of 1/4 [CuCl]4(g) → Cu(s) + 1/2 Cl2(g) at 25 °C is 0.72 eV, 28% under ωB97M-V's 1.00 (which uses the metal's measured sublimation), and optB88-vdW's is near it. So their growth, above all by the precursor alone, may be false or begin too cold. Any metal from the precursor by itself grows at this compound face's rates, though it would soon cover the face, so such growth may be false. In rev-vdW-DF2 CuCl's dose is over 10,000 times its vapour pressure at 50 °C, so it would probably just condense there. The model doesn't let it, so any growth there may be false. At 100 °C in r²SCAN+rVV10; 50 °C in optB88-vdW the cycles don't settle, but swing, and their mean is given. Such swings need the model's uniform layer, and may not be real. In rev-vdW-DF2 at 150 to 400 °C a dose converts or removes nearly all of the main solid in the one layer within reach, so with a deeper reach it might go on. Near or below the simulated amounts of Cl*, DFT's layers rebuild the face or react, so their saturation is unsure, and a real face may go on reacting.", "optB88-vdW": 398.0}, {"member": "[CuI]3", "note": "None up to 923 K in rev-vdW-DF2, optB88-vdW and RPBE. With shared crowding, 498 K. For this halide the functionals may err downhill. rev-vdW-DF2's enthalpy of 1/4 [CuI]4(g) → Cu(s) + 1/2 I2(g) at 25 °C is 0.16 eV, 62% under ωB97M-V's 0.42 (which uses the metal's measured sublimation), and optB88-vdW's is near it. So their growth, above all by the precursor alone, may be false or begin too cold. Any metal from the precursor by itself grows at this compound face's rates, though it would soon cover the face, so such growth may be false. AlI3 leaves as fast as its vapour pressure in the model allows at 75 to 100 °C in optB88-vdW. That rate is an upper bound, and the pressure can be several powers of ten off, so any etching, onset or end of growth there is unsure. In rev-vdW-DF2 CuI's dose is over 10,000 times its vapour pressure at 50 to 175 °C, so it would probably just condense there. The model doesn't let it, so any growth there may be false. At 75 °C in rev-vdW-DF2; 100 °C in r²SCAN+rVV10 the cycles don't settle, but swing, and their mean is given. Such swings need the model's uniform layer, and may not be real. In rev-vdW-DF2 at 50 to 200 °C a dose converts or removes nearly all of the main solid in the one layer within reach, so with a deeper reach it might go on."}]}, {"quantity": "the lowest temperature at which the precursor by itself goes on depositing its metal, or a carbide, nitride, oxide or phosphide of it, in K", "methods_and_checks": ["Our own mean-field simulations of thermal ALD on one face of the film, every 25 °C from 50 to 650 °C, with rate constants from plane-wave DFT: rev-vdW-DF2's structures and vibrations, and each functional's single points. Doses are 10 Pa of the precursor for 2 s and 100 Pa of each co-reactant for 10 s. optB88-vdW is close kin to rev-vdW-DF2, and RPBE has no dispersion, which can give a molecule a false barrier to landing. The model has only the film's own surface and buries free carbon only where a quantity says so, so it can miss the decomposition that ends a real window. It assumes that by-products never return, so that an uphill cycle can run, that a dose of Si or B limits itself, and that just one layer of a compound film can react in a cycle, and mixes freely. It also assumes that H and a co-reactant's own species don't crowd the precursor's, though in DFT's layers they do. Many windows rest on that, so a note gives rev-vdW-DF2's value with shared crowding where it differs. Each cycle has its own list of steps, whose choice can change a carbon-bearing precursor's growth hundreds of times, and decide whether there is any. A full layer can jam, since a step's products need their whole size in it, which can give a false lack of growth. Growth can be very sensitive to those sizes: making one residue 7% smaller cut one cycle's a hundredfold, and giving fragments that differ only in H their own sizes, in place of one, moved some onsets by over 200 K, in several functionals alike. Growth counts as the film's where it's near its composition, the precursor doesn't go on depositing with its residues, and no one foreign solid stays favoured, with over one atom a nm² of its foreign elements on the face, through all the doses (in unlimited growth, the precursor's) of the last cycle, or of most of the last ones where they swing. One usually is after some dose, so a real film may be impure. Growth doesn't count as self-limited where a longer dose of the precursor, or of a co-reactant with Al or Zn, was found to raise the deposit steeply, to several layers. All four functionals put every checked deposition from a halide, a carbonyl or RuO4 too far uphill, by about half of its enthalpy's mean size, so a lack of growth, or etching, may be false even where they agree. This model missed our pass mark against published processes (70% of each outcome right, and temperatures within 50 K, better than guessing their median and 75% in order). So did an earlier version, whose cases guided its changes. It ran at its own doses, on flat faces, and is fitted to no case, but wasn't built blind to any. Growth counted, self-limited or not, at any temperature that the paper tried, unless one foreign solid stayed favoured. The figures are rev-vdW-DF2's. Its new cases are too few for a pass. Of 6 processes that grew the metal, it grew it in 3, but all of those are just old cases with one more dose. In 6 that grew an oxide or a nitride, it grew no metal, but nothing else either. For 7 precursors, its temperatures of decomposition were a mean 219 K from the published ones (42% of the absolute temperature; +162 K with its sign), or 120 K (23%; +40 K) if their carbon can become graphite, against 85 K for guessing their median. Many of the published ones are only upper bounds, and one is disputed. On the old cases, which are no test of the changes, it grew the metal in 19 of the 24 that did (RPBE in 4, and rev-vdW-DF2 in 2 if every adsorbate crowds every other), and wrongly in 3 of the 11 that didn't. It was off by 78 K (16%; +58 K) in 18 lowest reported temperatures of growth, against 47 K for guessing, and by 267 K (50%; +255 K) in 8 of decomposition, or 126 K (24%; +37 K) with graphite, against 86 K. Temperatures outside 50 to 650 °C count as those ends, and without graphite 9 of the 15 precursors didn't decompose below 650 °C. Most of the processes that grew the metal burn the ligands of Ru, Rh or Ir, and none confirms the model's growth from a chloride, or of a silicide or an aluminide. The model also missed our pass mark on published processes for Co, Cu, Ni, Pt, W and four nitrides, with no silicide or aluminide among them. They were listed beforehand, but the model was then changed after runs on closely related cycles, and a few weren't calculated. In rev-vdW-DF2 it grew the metal in 13 of 15 that did (7 if every adsorbate crowds every other, and 4 in RPBE), though two of those were only a Cu precursor's own decomposition. The count stayed at 13 until more of nitrogen's steps were added, which made it 14, but that came after these results had been seen, so the gain is no test. It grew the metal in just 2 of 12 more that had been set aside as poorer tests. It grew a conducting nitride in 2 of 10 that did, and only from 450 °C. Of 28 that gave an oxide, another nitride or nothing, it wrongly grew the conductor in 11 (4 with that crowding), and nothing in 14. With O₂ or O₃ as the only co-reactant, all 12 processes of Co, Cu, Ni and W really gave oxides, but it gave the metal in 7. It was off by a mean 122 K (23% of the absolute temperature; +89 K with its sign) in 11 lowest reported temperatures of growth, most of all on the nitrides, against 79 K for guessing their median. In 11 temperatures of decomposition, many only bounds and none on Cu or Ni, it was off by 264 K (51%; +264 K), or 135 K (26%; +84 K) with graphite, against 66 K. Those figures count as 650 °C the 2 that didn't grow below that, and the 7 that didn't decompose (1 with graphite)."], "members": [{"member": "Cu(P(CH3)3)(acac)", "note": "No temperature can be given in rev-vdW-DF2, r²SCAN+rVV10 and optB88-vdW. Any metal from the precursor by itself grows at this compound face's rates, though it would soon cover the face, so such growth may be false. The precursor's carbon has no sink in the model's main runs, so any that stays shuts the face, and limits the growth by assumption. A lack of deposition by the precursor alone, or a window's upper end, is therefore no sign that it's stable. In the other limit, if its carbon can also become graphite with no barrier, which may be too easy, the precursor alone still stops up to 650 °C in rev-vdW-DF2. Other residues, or fragments that don't reach bare C, can still shut the face, so that is no sign of stability either. Near or below the simulated amounts of O*, DFT's layers rebuild the face or react, so their saturation is unsure, and a real face may go on reacting.", "RPBE": 898.0}, {"member": "Cu(P(CH3)3)Cp", "note": "No temperature can be given in rev-vdW-DF2, r²SCAN+rVV10, optB88-vdW and RPBE. As the precursor lands, a ligand already lets go of much of its hold on the metal, so its binding includes that, and its first barriers aren't those of the whole molecule. Whether a search finds such a form is partly chance, and can make similar precursors' binding differ by over 2 eV. The precursor's carbon has no sink in the model's main runs, so any that stays shuts the face, and limits the growth by assumption. A lack of deposition by the precursor alone, or a window's upper end, is therefore no sign that it's stable. In the other limit, if its carbon can also become graphite with no barrier, which may be too easy, the precursor alone first goes on depositing at 475 °C in rev-vdW-DF2. Only bare C atoms and chains become graphite, so any other fragments can jam the face, and delay that by over 100 K."}, {"member": "Cu(acac)2", "note": "No temperature can be given in rev-vdW-DF2, r²SCAN+rVV10 and optB88-vdW. Any metal from the precursor by itself grows at this compound face's rates, though it would soon cover the face, so such growth may be false. As the precursor lands, a ligand already lets go of much of its hold on the metal, so its binding includes that, and its first barriers aren't those of the whole molecule. Whether a search finds such a form is partly chance, and can make similar precursors' binding differ by over 2 eV. The precursor's carbon has no sink in the model's main runs, so any that stays shuts the face, and limits the growth by assumption. A lack of deposition by the precursor alone, or a window's upper end, is therefore no sign that it's stable. In the other limit, if its carbon can also become graphite with no barrier, which may be too easy, the precursor alone still stops up to 650 °C in rev-vdW-DF2. Other residues, or fragments that don't reach bare C, can still shut the face, so that is no sign of stability either. Near or below the simulated amounts of O*, DFT's layers rebuild the face or react, so their saturation is unsure, and a real face may go on reacting.", "RPBE": 923.0}, {"member": "Cu(dmap)2", "note": "With shared crowding, 548 K. Any metal from the precursor by itself grows at this compound face's rates, though it would soon cover the face, so such growth may be false. As the precursor lands, a ligand already lets go of much of its hold on the metal, so its binding includes that, and its first barriers aren't those of the whole molecule. Whether a search finds such a form is partly chance, and can make similar precursors' binding differ by over 2 eV. The precursor's carbon has no sink in the model's main runs, so any that stays shuts the face, and limits the growth by assumption. A lack of deposition by the precursor alone, or a window's upper end, is therefore no sign that it's stable. In the other limit, if its carbon can also become graphite with no barrier, which may be too easy, the precursor alone first goes on depositing at 175 °C in rev-vdW-DF2. Only bare C atoms and chains become graphite, so any other fragments can jam the face, and delay that by over 100 K. Near or below the simulated amounts of O*, DFT's layers rebuild the face or react, so their saturation is unsure, and a real face may go on reacting.", "rev-vdW-DF2": 448.0, "r²SCAN+rVV10": 473.0, "optB88-vdW": 473.0, "RPBE": 473.0}, {"member": "Cu(hfac)(cod)", "note": "No temperature can be given in rev-vdW-DF2, r²SCAN+rVV10, optB88-vdW and RPBE. As the precursor lands, a ligand already lets go of much of its hold on the metal, so its binding includes that, and its first barriers aren't those of the whole molecule. Whether a search finds such a form is partly chance, and can make similar precursors' binding differ by over 2 eV. The precursor's carbon has no sink in the model's main runs, so any that stays shuts the face, and limits the growth by assumption. A lack of deposition by the precursor alone, or a window's upper end, is therefore no sign that it's stable. In the other limit, if its carbon can also become graphite with no barrier, which may be too easy, the precursor alone still stops up to 650 °C in rev-vdW-DF2. Other residues, or fragments that don't reach bare C, can still shut the face, so that is no sign of stability either. Near or below the simulated amounts of F* and O*, DFT's layers rebuild the face or react, so their saturation is unsure, and a real face may go on reacting."}, {"member": "Cu(hfac)(vtms)", "note": "No temperature can be given in rev-vdW-DF2, r²SCAN+rVV10, optB88-vdW and RPBE. As the precursor lands, a ligand already lets go of much of its hold on the metal, so its binding includes that, and its first barriers aren't those of the whole molecule. Whether a search finds such a form is partly chance, and can make similar precursors' binding differ by over 2 eV. The precursor's carbon has no sink in the model's main runs, so any that stays shuts the face, and limits the growth by assumption. A lack of deposition by the precursor alone, or a window's upper end, is therefore no sign that it's stable. In the other limit, if its carbon can also become graphite with no barrier, which may be too easy, the precursor alone still stops up to 650 °C in rev-vdW-DF2. Other residues, or fragments that don't reach bare C, can still shut the face, so that is no sign of stability either. Near or below the simulated amounts of F* and O*, DFT's layers rebuild the face or react, so their saturation is unsure, and a real face may go on reacting."}, {"member": "Cu(hfac)2", "note": "No temperature can be given in rev-vdW-DF2, r²SCAN+rVV10, optB88-vdW and RPBE. As the precursor lands, a ligand already lets go of much of its hold on the metal, so its binding includes that, and its first barriers aren't those of the whole molecule. Whether a search finds such a form is partly chance, and can make similar precursors' binding differ by over 2 eV. The precursor's carbon has no sink in the model's main runs, so any that stays shuts the face, and limits the growth by assumption. A lack of deposition by the precursor alone, or a window's upper end, is therefore no sign that it's stable. In the other limit, if its carbon can also become graphite with no barrier, which may be too easy, the precursor alone still stops up to 650 °C in rev-vdW-DF2. Other residues, or fragments that don't reach bare C, can still shut the face, so that is no sign of stability either. Near or below the simulated amounts of F*, DFT's layers rebuild the face or react, so their saturation is unsure, and a real face may go on reacting."}, {"member": "[Cu(Me-amd)]2", "note": "Any metal from the precursor by itself grows at this compound face's rates, though it would soon cover the face, so such growth may be false. As the precursor lands, a ligand already lets go of much of its hold on the metal, so its binding includes that, and its first barriers aren't those of the whole molecule. Whether a search finds such a form is partly chance, and can make similar precursors' binding differ by over 2 eV. The precursor's carbon has no sink in the model's main runs, so any that stays shuts the face, and limits the growth by assumption. A lack of deposition by the precursor alone, or a window's upper end, is therefore no sign that it's stable. In the other limit, if its carbon can also become graphite with no barrier, which may be too easy, the precursor alone first goes on depositing at 225 °C in rev-vdW-DF2. Only bare C atoms and chains become graphite, so any other fragments can jam the face, and delay that by over 100 K.", "rev-vdW-DF2": 498.0, "r²SCAN+rVV10": 548.0, "optB88-vdW": 498.0, "RPBE": 523.0}, {"member": "[Cu(iPr-amd)]2", "note": "Any metal from the precursor by itself grows at this compound face's rates, though it would soon cover the face, so such growth may be false. As the precursor lands, a ligand already lets go of much of its hold on the metal, so its binding includes that, and its first barriers aren't those of the whole molecule. Whether a search finds such a form is partly chance, and can make similar precursors' binding differ by over 2 eV. The precursor's carbon has no sink in the model's main runs, so any that stays shuts the face, and limits the growth by assumption. A lack of deposition by the precursor alone, or a window's upper end, is therefore no sign that it's stable. In the other limit, if its carbon can also become graphite with no barrier, which may be too easy, the precursor alone first goes on depositing at 525 °C in rev-vdW-DF2. Only bare C atoms and chains become graphite, so any other fragments can jam the face, and delay that by over 100 K.", "rev-vdW-DF2": 823.0, "r²SCAN+rVV10": 823.0, "optB88-vdW": 848.0, "RPBE": 723.0}, {"member": "[CuCl]3", "note": "None up to 923 K in RPBE. For this halide the functionals may err downhill. rev-vdW-DF2's enthalpy of 1/4 [CuCl]4(g) → Cu(s) + 1/2 Cl2(g) at 25 °C is 0.72 eV, 28% under ωB97M-V's 1.00 (which uses the metal's measured sublimation), and optB88-vdW's is near it. So their growth, above all by the precursor alone, may be false or begin too cold. Any metal from the precursor by itself grows at this compound face's rates, though it would soon cover the face, so such growth may be false. In rev-vdW-DF2 CuCl's dose is over 10,000 times its vapour pressure at 50 °C, so it would probably just condense there. The model doesn't let it, so any growth there may be false. Near or below the simulated amounts of Cl*, DFT's layers rebuild the face or react, so their saturation is unsure, and a real face may go on reacting.", "rev-vdW-DF2": 748.0, "r²SCAN+rVV10": 798.0, "optB88-vdW": 798.0}, {"member": "[CuI]3", "note": "For this halide the functionals may err downhill. rev-vdW-DF2's enthalpy of 1/4 [CuI]4(g) → Cu(s) + 1/2 I2(g) at 25 °C is 0.16 eV, 62% under ωB97M-V's 0.42 (which uses the metal's measured sublimation), and optB88-vdW's is near it. So their growth, above all by the precursor alone, may be false or begin too cold. Any metal from the precursor by itself grows at this compound face's rates, though it would soon cover the face, so such growth may be false. In rev-vdW-DF2 CuI's dose is over 10,000 times its vapour pressure at 50 to 175 °C, so it would probably just condense there. The model doesn't let it, so any growth there may be false.", "rev-vdW-DF2": 348.0, "r²SCAN+rVV10": 398.0, "optB88-vdW": 373.0, "RPBE": 498.0}], "agreement": {"margin": 25.0, "all methods but RPBE": {"on_each_member's_sign": {"agree": 5, "disagree": 0}, "on_each_pair's_order": {"agree": 8, "disagree": 0, "too_close_to_tell": 2}}, "all methods": {"on_each_member's_sign": {"agree": 5, "disagree": 0}, "on_each_pair's_order": {"agree": 6, "disagree": 0, "too_close_to_tell": 4}}, "r²SCAN+rVV10 against rev-vdW-DF2": {"on_each_member's_sign": {"agree": 5, "disagree": 0}, "on_each_pair's_order": {"agree": 9, "disagree": 0, "too_close_to_tell": 1}, "mean_difference": 35.0, "mean_absolute_difference_as_percent_of_the_mean_size": 6.1, "mean_absolute_difference_in_changes_between_members_as_percent_of_their_mean_size": 10.0}, "optB88-vdW against rev-vdW-DF2": {"on_each_member's_sign": {"agree": 5, "disagree": 0}, "on_each_pair's_order": {"agree": 9, "disagree": 0, "too_close_to_tell": 1}, "mean_difference": 25.0, "mean_absolute_difference_as_percent_of_the_mean_size": 4.4, "mean_absolute_difference_in_changes_between_members_as_percent_of_their_mean_size": 8.0}, "RPBE against rev-vdW-DF2": {"on_each_member's_sign": {"agree": 4, "disagree": 0}, "on_each_pair's_order": {"agree": 4, "disagree": 0, "too_close_to_tell": 2}, "mean_difference": 25.0, "mean_absolute_difference_as_percent_of_the_mean_size": 14.2, "mean_absolute_difference_in_changes_between_members_as_percent_of_their_mean_size": 50.8}}}, {"quantity": "the lowest temperature at which one dose of the precursor by itself leaves a C atom a nm² in broken ligands, in K", "methods_and_checks": ["Our own mean-field simulations of thermal ALD on one face of the film, every 25 °C from 50 to 650 °C, with rate constants from plane-wave DFT: rev-vdW-DF2's structures and vibrations, and each functional's single points. Doses are 10 Pa of the precursor for 2 s and 100 Pa of each co-reactant for 10 s. optB88-vdW is close kin to rev-vdW-DF2, and RPBE has no dispersion, which can give a molecule a false barrier to landing. The model has only the film's own surface and buries free carbon only where a quantity says so, so it can miss the decomposition that ends a real window. It assumes that by-products never return, so that an uphill cycle can run, that a dose of Si or B limits itself, and that just one layer of a compound film can react in a cycle, and mixes freely. It also assumes that H and a co-reactant's own species don't crowd the precursor's, though in DFT's layers they do. Many windows rest on that, so a note gives rev-vdW-DF2's value with shared crowding where it differs. Each cycle has its own list of steps, whose choice can change a carbon-bearing precursor's growth hundreds of times, and decide whether there is any. A full layer can jam, since a step's products need their whole size in it, which can give a false lack of growth. Growth can be very sensitive to those sizes: making one residue 7% smaller cut one cycle's a hundredfold, and giving fragments that differ only in H their own sizes, in place of one, moved some onsets by over 200 K, in several functionals alike. Growth counts as the film's where it's near its composition, the precursor doesn't go on depositing with its residues, and no one foreign solid stays favoured, with over one atom a nm² of its foreign elements on the face, through all the doses (in unlimited growth, the precursor's) of the last cycle, or of most of the last ones where they swing. One usually is after some dose, so a real film may be impure. Growth doesn't count as self-limited where a longer dose of the precursor, or of a co-reactant with Al or Zn, was found to raise the deposit steeply, to several layers. All four functionals put every checked deposition from a halide, a carbonyl or RuO4 too far uphill, by about half of its enthalpy's mean size, so a lack of growth, or etching, may be false even where they agree. This model missed our pass mark against published processes (70% of each outcome right, and temperatures within 50 K, better than guessing their median and 75% in order). So did an earlier version, whose cases guided its changes. It ran at its own doses, on flat faces, and is fitted to no case, but wasn't built blind to any. Growth counted, self-limited or not, at any temperature that the paper tried, unless one foreign solid stayed favoured. The figures are rev-vdW-DF2's. Its new cases are too few for a pass. Of 6 processes that grew the metal, it grew it in 3, but all of those are just old cases with one more dose. In 6 that grew an oxide or a nitride, it grew no metal, but nothing else either. For 7 precursors, its temperatures of decomposition were a mean 219 K from the published ones (42% of the absolute temperature; +162 K with its sign), or 120 K (23%; +40 K) if their carbon can become graphite, against 85 K for guessing their median. Many of the published ones are only upper bounds, and one is disputed. On the old cases, which are no test of the changes, it grew the metal in 19 of the 24 that did (RPBE in 4, and rev-vdW-DF2 in 2 if every adsorbate crowds every other), and wrongly in 3 of the 11 that didn't. It was off by 78 K (16%; +58 K) in 18 lowest reported temperatures of growth, against 47 K for guessing, and by 267 K (50%; +255 K) in 8 of decomposition, or 126 K (24%; +37 K) with graphite, against 86 K. Temperatures outside 50 to 650 °C count as those ends, and without graphite 9 of the 15 precursors didn't decompose below 650 °C. Most of the processes that grew the metal burn the ligands of Ru, Rh or Ir, and none confirms the model's growth from a chloride, or of a silicide or an aluminide. The model also missed our pass mark on published processes for Co, Cu, Ni, Pt, W and four nitrides, with no silicide or aluminide among them. They were listed beforehand, but the model was then changed after runs on closely related cycles, and a few weren't calculated. In rev-vdW-DF2 it grew the metal in 13 of 15 that did (7 if every adsorbate crowds every other, and 4 in RPBE), though two of those were only a Cu precursor's own decomposition. The count stayed at 13 until more of nitrogen's steps were added, which made it 14, but that came after these results had been seen, so the gain is no test. It grew the metal in just 2 of 12 more that had been set aside as poorer tests. It grew a conducting nitride in 2 of 10 that did, and only from 450 °C. Of 28 that gave an oxide, another nitride or nothing, it wrongly grew the conductor in 11 (4 with that crowding), and nothing in 14. With O₂ or O₃ as the only co-reactant, all 12 processes of Co, Cu, Ni and W really gave oxides, but it gave the metal in 7. It was off by a mean 122 K (23% of the absolute temperature; +89 K with its sign) in 11 lowest reported temperatures of growth, most of all on the nitrides, against 79 K for guessing their median. In 11 temperatures of decomposition, many only bounds and none on Cu or Ni, it was off by 264 K (51%; +264 K), or 135 K (26%; +84 K) with graphite, against 66 K. Those figures count as 650 °C the 2 that didn't grow below that, and the 7 that didn't decompose (1 with graphite)."], "members": [{"member": "Cu(P(CH3)3)(acac)", "note": "Perhaps lower in rev-vdW-DF2, r²SCAN+rVV10, optB88-vdW and RPBE. Any metal from the precursor by itself grows at this compound face's rates, though it would soon cover the face, so such growth may be false. The precursor's carbon has no sink in the model's main runs, so any that stays shuts the face, and limits the growth by assumption. A lack of deposition by the precursor alone, or a window's upper end, is therefore no sign that it's stable. In the other limit, if its carbon can also become graphite with no barrier, which may be too easy, the precursor alone still stops up to 650 °C in rev-vdW-DF2. Other residues, or fragments that don't reach bare C, can still shut the face, so that is no sign of stability either. Near or below the simulated amounts of O*, DFT's layers rebuild the face or react, so their saturation is unsure, and a real face may go on reacting.", "rev-vdW-DF2": 323.0, "r²SCAN+rVV10": 323.0, "optB88-vdW": 323.0, "RPBE": 323.0}, {"member": "Cu(P(CH3)3)Cp", "note": "With shared crowding, 498 K. As the precursor lands, a ligand already lets go of much of its hold on the metal, so its binding includes that, and its first barriers aren't those of the whole molecule. Whether a search finds such a form is partly chance, and can make similar precursors' binding differ by over 2 eV. The precursor's carbon has no sink in the model's main runs, so any that stays shuts the face, and limits the growth by assumption. A lack of deposition by the precursor alone, or a window's upper end, is therefore no sign that it's stable. In the other limit, if its carbon can also become graphite with no barrier, which may be too easy, the precursor alone first goes on depositing at 475 °C in rev-vdW-DF2. Only bare C atoms and chains become graphite, so any other fragments can jam the face, and delay that by over 100 K.", "rev-vdW-DF2": 448.0, "r²SCAN+rVV10": 473.0, "optB88-vdW": 448.0, "RPBE": 448.0}, {"member": "Cu(acac)2", "note": "Perhaps lower in rev-vdW-DF2, r²SCAN+rVV10, optB88-vdW and RPBE. Any metal from the precursor by itself grows at this compound face's rates, though it would soon cover the face, so such growth may be false. As the precursor lands, a ligand already lets go of much of its hold on the metal, so its binding includes that, and its first barriers aren't those of the whole molecule. Whether a search finds such a form is partly chance, and can make similar precursors' binding differ by over 2 eV. The precursor's carbon has no sink in the model's main runs, so any that stays shuts the face, and limits the growth by assumption. A lack of deposition by the precursor alone, or a window's upper end, is therefore no sign that it's stable. In the other limit, if its carbon can also become graphite with no barrier, which may be too easy, the precursor alone still stops up to 650 °C in rev-vdW-DF2. Other residues, or fragments that don't reach bare C, can still shut the face, so that is no sign of stability either. Near or below the simulated amounts of O*, DFT's layers rebuild the face or react, so their saturation is unsure, and a real face may go on reacting.", "rev-vdW-DF2": 323.0, "r²SCAN+rVV10": 323.0, "optB88-vdW": 323.0, "RPBE": 323.0}, {"member": "Cu(dmap)2", "note": "None up to 923 K in RPBE. With shared crowding, 573 K. Any metal from the precursor by itself grows at this compound face's rates, though it would soon cover the face, so such growth may be false. As the precursor lands, a ligand already lets go of much of its hold on the metal, so its binding includes that, and its first barriers aren't those of the whole molecule. Whether a search finds such a form is partly chance, and can make similar precursors' binding differ by over 2 eV. The precursor's carbon has no sink in the model's main runs, so any that stays shuts the face, and limits the growth by assumption. A lack of deposition by the precursor alone, or a window's upper end, is therefore no sign that it's stable. In the other limit, if its carbon can also become graphite with no barrier, which may be too easy, the precursor alone first goes on depositing at 175 °C in rev-vdW-DF2. Only bare C atoms and chains become graphite, so any other fragments can jam the face, and delay that by over 100 K. Near or below the simulated amounts of O*, DFT's layers rebuild the face or react, so their saturation is unsure, and a real face may go on reacting.", "rev-vdW-DF2": 523.0, "r²SCAN+rVV10": 523.0, "optB88-vdW": 523.0}, {"member": "Cu(hfac)(cod)", "note": "Perhaps lower in rev-vdW-DF2, r²SCAN+rVV10, optB88-vdW and RPBE. As the precursor lands, a ligand already lets go of much of its hold on the metal, so its binding includes that, and its first barriers aren't those of the whole molecule. Whether a search finds such a form is partly chance, and can make similar precursors' binding differ by over 2 eV. The precursor's carbon has no sink in the model's main runs, so any that stays shuts the face, and limits the growth by assumption. A lack of deposition by the precursor alone, or a window's upper end, is therefore no sign that it's stable. In the other limit, if its carbon can also become graphite with no barrier, which may be too easy, the precursor alone still stops up to 650 °C in rev-vdW-DF2. Other residues, or fragments that don't reach bare C, can still shut the face, so that is no sign of stability either. Near or below the simulated amounts of F* and O*, DFT's layers rebuild the face or react, so their saturation is unsure, and a real face may go on reacting.", "rev-vdW-DF2": 323.0, "r²SCAN+rVV10": 323.0, "optB88-vdW": 323.0, "RPBE": 323.0}, {"member": "Cu(hfac)(vtms)", "note": "Perhaps lower in rev-vdW-DF2, r²SCAN+rVV10, optB88-vdW and RPBE. As the precursor lands, a ligand already lets go of much of its hold on the metal, so its binding includes that, and its first barriers aren't those of the whole molecule. Whether a search finds such a form is partly chance, and can make similar precursors' binding differ by over 2 eV. The precursor's carbon has no sink in the model's main runs, so any that stays shuts the face, and limits the growth by assumption. A lack of deposition by the precursor alone, or a window's upper end, is therefore no sign that it's stable. In the other limit, if its carbon can also become graphite with no barrier, which may be too easy, the precursor alone still stops up to 650 °C in rev-vdW-DF2. Other residues, or fragments that don't reach bare C, can still shut the face, so that is no sign of stability either. Near or below the simulated amounts of F* and O*, DFT's layers rebuild the face or react, so their saturation is unsure, and a real face may go on reacting.", "rev-vdW-DF2": 323.0, "r²SCAN+rVV10": 323.0, "optB88-vdW": 323.0, "RPBE": 323.0}, {"member": "Cu(hfac)2", "note": "Perhaps lower in rev-vdW-DF2, r²SCAN+rVV10, optB88-vdW and RPBE. As the precursor lands, a ligand already lets go of much of its hold on the metal, so its binding includes that, and its first barriers aren't those of the whole molecule. Whether a search finds such a form is partly chance, and can make similar precursors' binding differ by over 2 eV. The precursor's carbon has no sink in the model's main runs, so any that stays shuts the face, and limits the growth by assumption. A lack of deposition by the precursor alone, or a window's upper end, is therefore no sign that it's stable. In the other limit, if its carbon can also become graphite with no barrier, which may be too easy, the precursor alone still stops up to 650 °C in rev-vdW-DF2. Other residues, or fragments that don't reach bare C, can still shut the face, so that is no sign of stability either. Near or below the simulated amounts of F*, DFT's layers rebuild the face or react, so their saturation is unsure, and a real face may go on reacting.", "rev-vdW-DF2": 323.0, "r²SCAN+rVV10": 323.0, "optB88-vdW": 323.0, "RPBE": 323.0}, {"member": "[Cu(Me-amd)]2", "note": "None up to 923 K in RPBE. With shared crowding, 498 K. Any metal from the precursor by itself grows at this compound face's rates, though it would soon cover the face, so such growth may be false. As the precursor lands, a ligand already lets go of much of its hold on the metal, so its binding includes that, and its first barriers aren't those of the whole molecule. Whether a search finds such a form is partly chance, and can make similar precursors' binding differ by over 2 eV. The precursor's carbon has no sink in the model's main runs, so any that stays shuts the face, and limits the growth by assumption. A lack of deposition by the precursor alone, or a window's upper end, is therefore no sign that it's stable. In the other limit, if its carbon can also become graphite with no barrier, which may be too easy, the precursor alone first goes on depositing at 225 °C in rev-vdW-DF2. Only bare C atoms and chains become graphite, so any other fragments can jam the face, and delay that by over 100 K.", "rev-vdW-DF2": 523.0, "r²SCAN+rVV10": 573.0, "optB88-vdW": 498.0}, {"member": "[Cu(iPr-amd)]2", "note": "Any metal from the precursor by itself grows at this compound face's rates, though it would soon cover the face, so such growth may be false. As the precursor lands, a ligand already lets go of much of its hold on the metal, so its binding includes that, and its first barriers aren't those of the whole molecule. Whether a search finds such a form is partly chance, and can make similar precursors' binding differ by over 2 eV. The precursor's carbon has no sink in the model's main runs, so any that stays shuts the face, and limits the growth by assumption. A lack of deposition by the precursor alone, or a window's upper end, is therefore no sign that it's stable. In the other limit, if its carbon can also become graphite with no barrier, which may be too easy, the precursor alone first goes on depositing at 525 °C in rev-vdW-DF2. Only bare C atoms and chains become graphite, so any other fragments can jam the face, and delay that by over 100 K.", "rev-vdW-DF2": 373.0, "r²SCAN+rVV10": 373.0, "optB88-vdW": 348.0, "RPBE": 498.0}], "agreement": {"margin": 25.0, "all methods but RPBE": {"on_each_member's_sign": {"agree": 9, "disagree": 0}, "on_each_pair's_order": {"agree": 20, "disagree": 0, "too_close_to_tell": 16}}, "all methods": {"on_each_member's_sign": {"agree": 9, "disagree": 0}, "on_each_pair's_order": {"agree": 19, "disagree": 1, "too_close_to_tell": 16}}, "r²SCAN+rVV10 against rev-vdW-DF2": {"on_each_member's_sign": {"agree": 9, "disagree": 0}, "on_each_pair's_order": {"agree": 25, "disagree": 0, "too_close_to_tell": 11}, "mean_difference": 8.33, "mean_absolute_difference_as_percent_of_the_mean_size": 2.2, "mean_absolute_difference_in_changes_between_members_as_percent_of_their_mean_size": 16.2}, "optB88-vdW against rev-vdW-DF2": {"on_each_member's_sign": {"agree": 9, "disagree": 0}, "on_each_pair's_order": {"agree": 20, "disagree": 0, "too_close_to_tell": 16}, "mean_difference": -5.56, "mean_absolute_difference_as_percent_of_the_mean_size": 1.4, "mean_absolute_difference_in_changes_between_members_as_percent_of_their_mean_size": 10.3}, "RPBE against rev-vdW-DF2": {"on_each_member's_sign": {"agree": 7, "disagree": 0}, "on_each_pair's_order": {"agree": 10, "disagree": 1, "too_close_to_tell": 10}, "mean_difference": 17.9, "mean_absolute_difference_as_percent_of_the_mean_size": 5.1, "mean_absolute_difference_in_changes_between_members_as_percent_of_their_mean_size": 78.9}}}, {"quantity": "the lowest temperature at which the precursor by itself goes on depositing if its carbon can also become graphite with no barrier, in K", "methods_and_checks": ["Our own mean-field simulations of thermal ALD on one face of the film, every 25 °C from 50 to 650 °C, with rate constants from plane-wave DFT: rev-vdW-DF2's structures and vibrations, and each functional's single points. Doses are 10 Pa of the precursor for 2 s and 100 Pa of each co-reactant for 10 s. optB88-vdW is close kin to rev-vdW-DF2, and RPBE has no dispersion, which can give a molecule a false barrier to landing. The model has only the film's own surface and buries free carbon only where a quantity says so, so it can miss the decomposition that ends a real window. It assumes that by-products never return, so that an uphill cycle can run, that a dose of Si or B limits itself, and that just one layer of a compound film can react in a cycle, and mixes freely. It also assumes that H and a co-reactant's own species don't crowd the precursor's, though in DFT's layers they do. Many windows rest on that, so a note gives rev-vdW-DF2's value with shared crowding where it differs. Each cycle has its own list of steps, whose choice can change a carbon-bearing precursor's growth hundreds of times, and decide whether there is any. A full layer can jam, since a step's products need their whole size in it, which can give a false lack of growth. Growth can be very sensitive to those sizes: making one residue 7% smaller cut one cycle's a hundredfold, and giving fragments that differ only in H their own sizes, in place of one, moved some onsets by over 200 K, in several functionals alike. Growth counts as the film's where it's near its composition, the precursor doesn't go on depositing with its residues, and no one foreign solid stays favoured, with over one atom a nm² of its foreign elements on the face, through all the doses (in unlimited growth, the precursor's) of the last cycle, or of most of the last ones where they swing. One usually is after some dose, so a real film may be impure. Growth doesn't count as self-limited where a longer dose of the precursor, or of a co-reactant with Al or Zn, was found to raise the deposit steeply, to several layers. All four functionals put every checked deposition from a halide, a carbonyl or RuO4 too far uphill, by about half of its enthalpy's mean size, so a lack of growth, or etching, may be false even where they agree. This model missed our pass mark against published processes (70% of each outcome right, and temperatures within 50 K, better than guessing their median and 75% in order). So did an earlier version, whose cases guided its changes. It ran at its own doses, on flat faces, and is fitted to no case, but wasn't built blind to any. Growth counted, self-limited or not, at any temperature that the paper tried, unless one foreign solid stayed favoured. The figures are rev-vdW-DF2's. Its new cases are too few for a pass. Of 6 processes that grew the metal, it grew it in 3, but all of those are just old cases with one more dose. In 6 that grew an oxide or a nitride, it grew no metal, but nothing else either. For 7 precursors, its temperatures of decomposition were a mean 219 K from the published ones (42% of the absolute temperature; +162 K with its sign), or 120 K (23%; +40 K) if their carbon can become graphite, against 85 K for guessing their median. Many of the published ones are only upper bounds, and one is disputed. On the old cases, which are no test of the changes, it grew the metal in 19 of the 24 that did (RPBE in 4, and rev-vdW-DF2 in 2 if every adsorbate crowds every other), and wrongly in 3 of the 11 that didn't. It was off by 78 K (16%; +58 K) in 18 lowest reported temperatures of growth, against 47 K for guessing, and by 267 K (50%; +255 K) in 8 of decomposition, or 126 K (24%; +37 K) with graphite, against 86 K. Temperatures outside 50 to 650 °C count as those ends, and without graphite 9 of the 15 precursors didn't decompose below 650 °C. Most of the processes that grew the metal burn the ligands of Ru, Rh or Ir, and none confirms the model's growth from a chloride, or of a silicide or an aluminide. The model also missed our pass mark on published processes for Co, Cu, Ni, Pt, W and four nitrides, with no silicide or aluminide among them. They were listed beforehand, but the model was then changed after runs on closely related cycles, and a few weren't calculated. In rev-vdW-DF2 it grew the metal in 13 of 15 that did (7 if every adsorbate crowds every other, and 4 in RPBE), though two of those were only a Cu precursor's own decomposition. The count stayed at 13 until more of nitrogen's steps were added, which made it 14, but that came after these results had been seen, so the gain is no test. It grew the metal in just 2 of 12 more that had been set aside as poorer tests. It grew a conducting nitride in 2 of 10 that did, and only from 450 °C. Of 28 that gave an oxide, another nitride or nothing, it wrongly grew the conductor in 11 (4 with that crowding), and nothing in 14. With O₂ or O₃ as the only co-reactant, all 12 processes of Co, Cu, Ni and W really gave oxides, but it gave the metal in 7. It was off by a mean 122 K (23% of the absolute temperature; +89 K with its sign) in 11 lowest reported temperatures of growth, most of all on the nitrides, against 79 K for guessing their median. In 11 temperatures of decomposition, many only bounds and none on Cu or Ni, it was off by 264 K (51%; +264 K), or 135 K (26%; +84 K) with graphite, against 66 K. Those figures count as 650 °C the 2 that didn't grow below that, and the 7 that didn't decompose (1 with graphite)."], "members": [{"member": "Cu(P(CH3)3)(acac)", "note": "No temperature can be given in rev-vdW-DF2, r²SCAN+rVV10, optB88-vdW and RPBE. Any metal from the precursor by itself grows at this compound face's rates, though it would soon cover the face, so such growth may be false. The precursor's carbon has no sink in the model's main runs, so any that stays shuts the face, and limits the growth by assumption. A lack of deposition by the precursor alone, or a window's upper end, is therefore no sign that it's stable. In the other limit, if its carbon can also become graphite with no barrier, which may be too easy, the precursor alone still stops up to 650 °C in rev-vdW-DF2. Other residues, or fragments that don't reach bare C, can still shut the face, so that is no sign of stability either. Near or below the simulated amounts of O*, DFT's layers rebuild the face or react, so their saturation is unsure, and a real face may go on reacting."}, {"member": "Cu(P(CH3)3)Cp", "note": "With shared crowding, 773 K. As the precursor lands, a ligand already lets go of much of its hold on the metal, so its binding includes that, and its first barriers aren't those of the whole molecule. Whether a search finds such a form is partly chance, and can make similar precursors' binding differ by over 2 eV. The precursor's carbon has no sink in the model's main runs, so any that stays shuts the face, and limits the growth by assumption. A lack of deposition by the precursor alone, or a window's upper end, is therefore no sign that it's stable. In the other limit, if its carbon can also become graphite with no barrier, which may be too easy, the precursor alone first goes on depositing at 475 °C in rev-vdW-DF2. Only bare C atoms and chains become graphite, so any other fragments can jam the face, and delay that by over 100 K.", "rev-vdW-DF2": 748.0, "r²SCAN+rVV10": 773.0, "optB88-vdW": 748.0, "RPBE": 798.0}, {"member": "Cu(acac)2", "note": "No temperature can be given in rev-vdW-DF2, r²SCAN+rVV10, optB88-vdW and RPBE. Any metal from the precursor by itself grows at this compound face's rates, though it would soon cover the face, so such growth may be false. As the precursor lands, a ligand already lets go of much of its hold on the metal, so its binding includes that, and its first barriers aren't those of the whole molecule. Whether a search finds such a form is partly chance, and can make similar precursors' binding differ by over 2 eV. The precursor's carbon has no sink in the model's main runs, so any that stays shuts the face, and limits the growth by assumption. A lack of deposition by the precursor alone, or a window's upper end, is therefore no sign that it's stable. In the other limit, if its carbon can also become graphite with no barrier, which may be too easy, the precursor alone still stops up to 650 °C in rev-vdW-DF2. Other residues, or fragments that don't reach bare C, can still shut the face, so that is no sign of stability either. Near or below the simulated amounts of O*, DFT's layers rebuild the face or react, so their saturation is unsure, and a real face may go on reacting."}, {"member": "Cu(dmap)2", "note": "With shared crowding, 548 K. Any metal from the precursor by itself grows at this compound face's rates, though it would soon cover the face, so such growth may be false. As the precursor lands, a ligand already lets go of much of its hold on the metal, so its binding includes that, and its first barriers aren't those of the whole molecule. Whether a search finds such a form is partly chance, and can make similar precursors' binding differ by over 2 eV. The precursor's carbon has no sink in the model's main runs, so any that stays shuts the face, and limits the growth by assumption. A lack of deposition by the precursor alone, or a window's upper end, is therefore no sign that it's stable. In the other limit, if its carbon can also become graphite with no barrier, which may be too easy, the precursor alone first goes on depositing at 175 °C in rev-vdW-DF2. Only bare C atoms and chains become graphite, so any other fragments can jam the face, and delay that by over 100 K. Near or below the simulated amounts of O*, DFT's layers rebuild the face or react, so their saturation is unsure, and a real face may go on reacting.", "rev-vdW-DF2": 448.0, "r²SCAN+rVV10": 473.0, "optB88-vdW": 473.0, "RPBE": 473.0}, {"member": "Cu(hfac)(cod)", "note": "No temperature can be given in rev-vdW-DF2, r²SCAN+rVV10, optB88-vdW and RPBE. As the precursor lands, a ligand already lets go of much of its hold on the metal, so its binding includes that, and its first barriers aren't those of the whole molecule. Whether a search finds such a form is partly chance, and can make similar precursors' binding differ by over 2 eV. The precursor's carbon has no sink in the model's main runs, so any that stays shuts the face, and limits the growth by assumption. A lack of deposition by the precursor alone, or a window's upper end, is therefore no sign that it's stable. In the other limit, if its carbon can also become graphite with no barrier, which may be too easy, the precursor alone still stops up to 650 °C in rev-vdW-DF2. Other residues, or fragments that don't reach bare C, can still shut the face, so that is no sign of stability either. Near or below the simulated amounts of F* and O*, DFT's layers rebuild the face or react, so their saturation is unsure, and a real face may go on reacting."}, {"member": "Cu(hfac)(vtms)", "note": "No temperature can be given in rev-vdW-DF2, r²SCAN+rVV10, optB88-vdW and RPBE. As the precursor lands, a ligand already lets go of much of its hold on the metal, so its binding includes that, and its first barriers aren't those of the whole molecule. Whether a search finds such a form is partly chance, and can make similar precursors' binding differ by over 2 eV. The precursor's carbon has no sink in the model's main runs, so any that stays shuts the face, and limits the growth by assumption. A lack of deposition by the precursor alone, or a window's upper end, is therefore no sign that it's stable. In the other limit, if its carbon can also become graphite with no barrier, which may be too easy, the precursor alone still stops up to 650 °C in rev-vdW-DF2. Other residues, or fragments that don't reach bare C, can still shut the face, so that is no sign of stability either. Near or below the simulated amounts of F* and O*, DFT's layers rebuild the face or react, so their saturation is unsure, and a real face may go on reacting."}, {"member": "Cu(hfac)2", "note": "No temperature can be given in rev-vdW-DF2, r²SCAN+rVV10, optB88-vdW and RPBE. As the precursor lands, a ligand already lets go of much of its hold on the metal, so its binding includes that, and its first barriers aren't those of the whole molecule. Whether a search finds such a form is partly chance, and can make similar precursors' binding differ by over 2 eV. The precursor's carbon has no sink in the model's main runs, so any that stays shuts the face, and limits the growth by assumption. A lack of deposition by the precursor alone, or a window's upper end, is therefore no sign that it's stable. In the other limit, if its carbon can also become graphite with no barrier, which may be too easy, the precursor alone still stops up to 650 °C in rev-vdW-DF2. Other residues, or fragments that don't reach bare C, can still shut the face, so that is no sign of stability either. Near or below the simulated amounts of F*, DFT's layers rebuild the face or react, so their saturation is unsure, and a real face may go on reacting."}, {"member": "[Cu(Me-amd)]2", "note": "Any metal from the precursor by itself grows at this compound face's rates, though it would soon cover the face, so such growth may be false. As the precursor lands, a ligand already lets go of much of its hold on the metal, so its binding includes that, and its first barriers aren't those of the whole molecule. Whether a search finds such a form is partly chance, and can make similar precursors' binding differ by over 2 eV. The precursor's carbon has no sink in the model's main runs, so any that stays shuts the face, and limits the growth by assumption. A lack of deposition by the precursor alone, or a window's upper end, is therefore no sign that it's stable. In the other limit, if its carbon can also become graphite with no barrier, which may be too easy, the precursor alone first goes on depositing at 225 °C in rev-vdW-DF2. Only bare C atoms and chains become graphite, so any other fragments can jam the face, and delay that by over 100 K.", "rev-vdW-DF2": 498.0, "r²SCAN+rVV10": 548.0, "optB88-vdW": 498.0, "RPBE": 523.0}, {"member": "[Cu(iPr-amd)]2", "note": "With shared crowding, 823 K. Any metal from the precursor by itself grows at this compound face's rates, though it would soon cover the face, so such growth may be false. As the precursor lands, a ligand already lets go of much of its hold on the metal, so its binding includes that, and its first barriers aren't those of the whole molecule. Whether a search finds such a form is partly chance, and can make similar precursors' binding differ by over 2 eV. The precursor's carbon has no sink in the model's main runs, so any that stays shuts the face, and limits the growth by assumption. A lack of deposition by the precursor alone, or a window's upper end, is therefore no sign that it's stable. In the other limit, if its carbon can also become graphite with no barrier, which may be too easy, the precursor alone first goes on depositing at 525 °C in rev-vdW-DF2. Only bare C atoms and chains become graphite, so any other fragments can jam the face, and delay that by over 100 K.", "rev-vdW-DF2": 798.0, "r²SCAN+rVV10": 823.0, "optB88-vdW": 773.0, "RPBE": 723.0}], "agreement": {"margin": 25.0, "all methods but RPBE": {"on_each_member's_sign": {"agree": 4, "disagree": 0}, "on_each_pair's_order": {"agree": 4, "disagree": 0, "too_close_to_tell": 2}}, "all methods": {"on_each_member's_sign": {"agree": 4, "disagree": 0}, "on_each_pair's_order": {"agree": 4, "disagree": 1, "too_close_to_tell": 1}}, "r²SCAN+rVV10 against rev-vdW-DF2": {"on_each_member's_sign": {"agree": 4, "disagree": 0}, "on_each_pair's_order": {"agree": 6, "disagree": 0}, "mean_difference": 31.2, "mean_absolute_difference_as_percent_of_the_mean_size": 5.0, "mean_absolute_difference_in_changes_between_members_as_percent_of_their_mean_size": 5.8}, "optB88-vdW against rev-vdW-DF2": {"on_each_member's_sign": {"agree": 4, "disagree": 0}, "on_each_pair's_order": {"agree": 4, "disagree": 0, "too_close_to_tell": 2}, "mean_difference": 0.0, "mean_absolute_difference_as_percent_of_the_mean_size": 2.0, "mean_absolute_difference_in_changes_between_members_as_percent_of_their_mean_size": 11.5}, "RPBE against rev-vdW-DF2": {"on_each_member's_sign": {"agree": 4, "disagree": 0}, "on_each_pair's_order": {"agree": 5, "disagree": 1}, "mean_difference": 6.25, "mean_absolute_difference_as_percent_of_the_mean_size": 7.0, "mean_absolute_difference_in_changes_between_members_as_percent_of_their_mean_size": 28.8}}}, {"quantity": "the width of the film's window of self-limited growth up to 400 °C, in K (25 for each temperature in it)", "methods_and_checks": ["Our own mean-field simulations of thermal ALD on one face of the film, every 25 °C from 50 to 650 °C, with rate constants from plane-wave DFT: rev-vdW-DF2's structures and vibrations, and each functional's single points. Doses are 10 Pa of the precursor for 2 s and 100 Pa of each co-reactant for 10 s. optB88-vdW is close kin to rev-vdW-DF2, and RPBE has no dispersion, which can give a molecule a false barrier to landing. The model has only the film's own surface and buries free carbon only where a quantity says so, so it can miss the decomposition that ends a real window. It assumes that by-products never return, so that an uphill cycle can run, that a dose of Si or B limits itself, and that just one layer of a compound film can react in a cycle, and mixes freely. It also assumes that H and a co-reactant's own species don't crowd the precursor's, though in DFT's layers they do. Many windows rest on that, so a note gives rev-vdW-DF2's value with shared crowding where it differs. Each cycle has its own list of steps, whose choice can change a carbon-bearing precursor's growth hundreds of times, and decide whether there is any. A full layer can jam, since a step's products need their whole size in it, which can give a false lack of growth. Growth can be very sensitive to those sizes: making one residue 7% smaller cut one cycle's a hundredfold, and giving fragments that differ only in H their own sizes, in place of one, moved some onsets by over 200 K, in several functionals alike. Growth counts as the film's where it's near its composition, the precursor doesn't go on depositing with its residues, and no one foreign solid stays favoured, with over one atom a nm² of its foreign elements on the face, through all the doses (in unlimited growth, the precursor's) of the last cycle, or of most of the last ones where they swing. One usually is after some dose, so a real film may be impure. Growth doesn't count as self-limited where a longer dose of the precursor, or of a co-reactant with Al or Zn, was found to raise the deposit steeply, to several layers. All four functionals put every checked deposition from a halide, a carbonyl or RuO4 too far uphill, by about half of its enthalpy's mean size, so a lack of growth, or etching, may be false even where they agree. This model missed our pass mark against published processes (70% of each outcome right, and temperatures within 50 K, better than guessing their median and 75% in order). So did an earlier version, whose cases guided its changes. It ran at its own doses, on flat faces, and is fitted to no case, but wasn't built blind to any. Growth counted, self-limited or not, at any temperature that the paper tried, unless one foreign solid stayed favoured. The figures are rev-vdW-DF2's. Its new cases are too few for a pass. Of 6 processes that grew the metal, it grew it in 3, but all of those are just old cases with one more dose. In 6 that grew an oxide or a nitride, it grew no metal, but nothing else either. For 7 precursors, its temperatures of decomposition were a mean 219 K from the published ones (42% of the absolute temperature; +162 K with its sign), or 120 K (23%; +40 K) if their carbon can become graphite, against 85 K for guessing their median. Many of the published ones are only upper bounds, and one is disputed. On the old cases, which are no test of the changes, it grew the metal in 19 of the 24 that did (RPBE in 4, and rev-vdW-DF2 in 2 if every adsorbate crowds every other), and wrongly in 3 of the 11 that didn't. It was off by 78 K (16%; +58 K) in 18 lowest reported temperatures of growth, against 47 K for guessing, and by 267 K (50%; +255 K) in 8 of decomposition, or 126 K (24%; +37 K) with graphite, against 86 K. Temperatures outside 50 to 650 °C count as those ends, and without graphite 9 of the 15 precursors didn't decompose below 650 °C. Most of the processes that grew the metal burn the ligands of Ru, Rh or Ir, and none confirms the model's growth from a chloride, or of a silicide or an aluminide. The model also missed our pass mark on published processes for Co, Cu, Ni, Pt, W and four nitrides, with no silicide or aluminide among them. They were listed beforehand, but the model was then changed after runs on closely related cycles, and a few weren't calculated. In rev-vdW-DF2 it grew the metal in 13 of 15 that did (7 if every adsorbate crowds every other, and 4 in RPBE), though two of those were only a Cu precursor's own decomposition. The count stayed at 13 until more of nitrogen's steps were added, which made it 14, but that came after these results had been seen, so the gain is no test. It grew the metal in just 2 of 12 more that had been set aside as poorer tests. It grew a conducting nitride in 2 of 10 that did, and only from 450 °C. Of 28 that gave an oxide, another nitride or nothing, it wrongly grew the conductor in 11 (4 with that crowding), and nothing in 14. With O₂ or O₃ as the only co-reactant, all 12 processes of Co, Cu, Ni and W really gave oxides, but it gave the metal in 7. It was off by a mean 122 K (23% of the absolute temperature; +89 K with its sign) in 11 lowest reported temperatures of growth, most of all on the nitrides, against 79 K for guessing their median. In 11 temperatures of decomposition, many only bounds and none on Cu or Ni, it was off by 264 K (51%; +264 K), or 135 K (26%; +84 K) with graphite, against 66 K. Those figures count as 650 °C the 2 that didn't grow below that, and the 7 that didn't decompose (1 with graphite)."], "members": [{"member": "Cu(P(CH3)3)(acac)", "note": "Any metal from the precursor by itself grows at this compound face's rates, though it would soon cover the face, so such growth may be false. The precursor's carbon has no sink in the model's main runs, so any that stays shuts the face, and limits the growth by assumption. A lack of deposition by the precursor alone, or a window's upper end, is therefore no sign that it's stable. In the other limit, if its carbon can also become graphite with no barrier, which may be too easy, the precursor alone still stops up to 650 °C in rev-vdW-DF2. Other residues, or fragments that don't reach bare C, can still shut the face, so that is no sign of stability either. At 250 °C in r²SCAN+rVV10 the cycles don't settle, but swing, and their mean is given. Such swings need the model's uniform layer, and may not be real. Near or below the simulated amounts of O*, DFT's layers rebuild the face or react, so their saturation is unsure, and a real face may go on reacting.", "rev-vdW-DF2": 0.0, "r²SCAN+rVV10": 0.0, "optB88-vdW": 0.0, "RPBE": 0.0}, {"member": "Cu(P(CH3)3)Cp", "note": "As the precursor lands, a ligand already lets go of much of its hold on the metal, so its binding includes that, and its first barriers aren't those of the whole molecule. Whether a search finds such a form is partly chance, and can make similar precursors' binding differ by over 2 eV. The precursor's carbon has no sink in the model's main runs, so any that stays shuts the face, and limits the growth by assumption. A lack of deposition by the precursor alone, or a window's upper end, is therefore no sign that it's stable. In the other limit, if its carbon can also become graphite with no barrier, which may be too easy, the precursor alone first goes on depositing at 475 °C in rev-vdW-DF2. Only bare C atoms and chains become graphite, so any other fragments can jam the face, and delay that by over 100 K. In rev-vdW-DF2 at 50 to 400 °C a dose converts or removes nearly all of the main solid in the one layer within reach, so with a deeper reach it might go on.", "rev-vdW-DF2": 0.0, "r²SCAN+rVV10": 0.0, "optB88-vdW": 0.0, "RPBE": 0.0}, {"member": "Cu(acac)2", "note": "Any metal from the precursor by itself grows at this compound face's rates, though it would soon cover the face, so such growth may be false. As the precursor lands, a ligand already lets go of much of its hold on the metal, so its binding includes that, and its first barriers aren't those of the whole molecule. Whether a search finds such a form is partly chance, and can make similar precursors' binding differ by over 2 eV. The precursor's carbon has no sink in the model's main runs, so any that stays shuts the face, and limits the growth by assumption. A lack of deposition by the precursor alone, or a window's upper end, is therefore no sign that it's stable. In the other limit, if its carbon can also become graphite with no barrier, which may be too easy, the precursor alone still stops up to 650 °C in rev-vdW-DF2. Other residues, or fragments that don't reach bare C, can still shut the face, so that is no sign of stability either. Near or below the simulated amounts of O*, DFT's layers rebuild the face or react, so their saturation is unsure, and a real face may go on reacting.", "rev-vdW-DF2": 0.0, "r²SCAN+rVV10": 0.0, "optB88-vdW": 0.0, "RPBE": 0.0}, {"member": "Cu(dmap)2", "note": "Any metal from the precursor by itself grows at this compound face's rates, though it would soon cover the face, so such growth may be false. As the precursor lands, a ligand already lets go of much of its hold on the metal, so its binding includes that, and its first barriers aren't those of the whole molecule. Whether a search finds such a form is partly chance, and can make similar precursors' binding differ by over 2 eV. The precursor's carbon has no sink in the model's main runs, so any that stays shuts the face, and limits the growth by assumption. A lack of deposition by the precursor alone, or a window's upper end, is therefore no sign that it's stable. In the other limit, if its carbon can also become graphite with no barrier, which may be too easy, the precursor alone first goes on depositing at 175 °C in rev-vdW-DF2. Only bare C atoms and chains become graphite, so any other fragments can jam the face, and delay that by over 100 K. At 200 °C in optB88-vdW the cycles don't settle, but swing, and their mean is given. Such swings need the model's uniform layer, and may not be real. In rev-vdW-DF2 at 250 to 300 °C a dose converts or removes nearly all of the main solid in the one layer within reach, so with a deeper reach it might go on. Near or below the simulated amounts of O*, DFT's layers rebuild the face or react, so their saturation is unsure, and a real face may go on reacting.", "rev-vdW-DF2": 0.0, "r²SCAN+rVV10": 0.0, "optB88-vdW": 0.0, "RPBE": 0.0}, {"member": "Cu(hfac)(cod)", "note": "As the precursor lands, a ligand already lets go of much of its hold on the metal, so its binding includes that, and its first barriers aren't those of the whole molecule. Whether a search finds such a form is partly chance, and can make similar precursors' binding differ by over 2 eV. The precursor's carbon has no sink in the model's main runs, so any that stays shuts the face, and limits the growth by assumption. A lack of deposition by the precursor alone, or a window's upper end, is therefore no sign that it's stable. In the other limit, if its carbon can also become graphite with no barrier, which may be too easy, the precursor alone still stops up to 650 °C in rev-vdW-DF2. Other residues, or fragments that don't reach bare C, can still shut the face, so that is no sign of stability either. Near or below the simulated amounts of F* and O*, DFT's layers rebuild the face or react, so their saturation is unsure, and a real face may go on reacting.", "rev-vdW-DF2": 0.0, "r²SCAN+rVV10": 0.0, "optB88-vdW": 0.0, "RPBE": 0.0}, {"member": "Cu(hfac)(vtms)", "note": "As the precursor lands, a ligand already lets go of much of its hold on the metal, so its binding includes that, and its first barriers aren't those of the whole molecule. Whether a search finds such a form is partly chance, and can make similar precursors' binding differ by over 2 eV. The precursor's carbon has no sink in the model's main runs, so any that stays shuts the face, and limits the growth by assumption. A lack of deposition by the precursor alone, or a window's upper end, is therefore no sign that it's stable. In the other limit, if its carbon can also become graphite with no barrier, which may be too easy, the precursor alone still stops up to 650 °C in rev-vdW-DF2. Other residues, or fragments that don't reach bare C, can still shut the face, so that is no sign of stability either. Near or below the simulated amounts of F* and O*, DFT's layers rebuild the face or react, so their saturation is unsure, and a real face may go on reacting.", "rev-vdW-DF2": 0.0, "r²SCAN+rVV10": 0.0, "optB88-vdW": 0.0, "RPBE": 0.0}, {"member": "Cu(hfac)2", "note": "As the precursor lands, a ligand already lets go of much of its hold on the metal, so its binding includes that, and its first barriers aren't those of the whole molecule. Whether a search finds such a form is partly chance, and can make similar precursors' binding differ by over 2 eV. The precursor's carbon has no sink in the model's main runs, so any that stays shuts the face, and limits the growth by assumption. A lack of deposition by the precursor alone, or a window's upper end, is therefore no sign that it's stable. In the other limit, if its carbon can also become graphite with no barrier, which may be too easy, the precursor alone still stops up to 650 °C in rev-vdW-DF2. Other residues, or fragments that don't reach bare C, can still shut the face, so that is no sign of stability either. Near or below the simulated amounts of F*, DFT's layers rebuild the face or react, so their saturation is unsure, and a real face may go on reacting.", "rev-vdW-DF2": 0.0, "r²SCAN+rVV10": 0.0, "optB88-vdW": 0.0, "RPBE": 0.0}, {"member": "[Cu(Me-amd)]2", "note": "Any metal from the precursor by itself grows at this compound face's rates, though it would soon cover the face, so such growth may be false. As the precursor lands, a ligand already lets go of much of its hold on the metal, so its binding includes that, and its first barriers aren't those of the whole molecule. Whether a search finds such a form is partly chance, and can make similar precursors' binding differ by over 2 eV. The precursor's carbon has no sink in the model's main runs, so any that stays shuts the face, and limits the growth by assumption. A lack of deposition by the precursor alone, or a window's upper end, is therefore no sign that it's stable. In the other limit, if its carbon can also become graphite with no barrier, which may be too easy, the precursor alone first goes on depositing at 225 °C in rev-vdW-DF2. Only bare C atoms and chains become graphite, so any other fragments can jam the face, and delay that by over 100 K. At 225 °C in r²SCAN+rVV10, where no growth is given, Cu starts to deposit within 200 more cycles, though perhaps not as the pure film. A functional was run so long at one temperature at most, so growth may start late at others too. At 275 °C in optB88-vdW the cycles don't settle, but swing, and their mean is given. Such swings need the model's uniform layer, and may not be real. In rev-vdW-DF2 at 325 to 400 °C a dose converts or removes nearly all of the main solid in the one layer within reach, so with a deeper reach it might go on.", "rev-vdW-DF2": 0.0, "r²SCAN+rVV10": 0.0, "optB88-vdW": 0.0, "RPBE": 0.0}, {"member": "[Cu(iPr-amd)]2", "note": "Any metal from the precursor by itself grows at this compound face's rates, though it would soon cover the face, so such growth may be false. As the precursor lands, a ligand already lets go of much of its hold on the metal, so its binding includes that, and its first barriers aren't those of the whole molecule. Whether a search finds such a form is partly chance, and can make similar precursors' binding differ by over 2 eV. The precursor's carbon has no sink in the model's main runs, so any that stays shuts the face, and limits the growth by assumption. A lack of deposition by the precursor alone, or a window's upper end, is therefore no sign that it's stable. In the other limit, if its carbon can also become graphite with no barrier, which may be too easy, the precursor alone first goes on depositing at 525 °C in rev-vdW-DF2. Only bare C atoms and chains become graphite, so any other fragments can jam the face, and delay that by over 100 K. Growth counts as self-limited at 525 to 650 °C in RPBE, though it's unlimited at a lower temperature. Only thresholds tell the two apart, so it may still rise in step with the dose. At 350 °C in optB88-vdW the cycles don't settle, but swing, and their mean is given. Such swings need the model's uniform layer, and may not be real.", "rev-vdW-DF2": 0.0, "r²SCAN+rVV10": 0.0, "optB88-vdW": 0.0, "RPBE": 0.0}, {"member": "[CuCl]3", "note": "For this halide the functionals may err downhill. rev-vdW-DF2's enthalpy of 1/4 [CuCl]4(g) → Cu(s) + 1/2 Cl2(g) at 25 °C is 0.72 eV, 28% under ωB97M-V's 1.00 (which uses the metal's measured sublimation), and optB88-vdW's is near it. So their growth, above all by the precursor alone, may be false or begin too cold. Any metal from the precursor by itself grows at this compound face's rates, though it would soon cover the face, so such growth may be false. In rev-vdW-DF2 CuCl's dose is over 10,000 times its vapour pressure at 50 °C, so it would probably just condense there. The model doesn't let it, so any growth there may be false. At 100 °C in r²SCAN+rVV10; 50 °C in optB88-vdW the cycles don't settle, but swing, and their mean is given. Such swings need the model's uniform layer, and may not be real. In rev-vdW-DF2 at 150 to 400 °C a dose converts or removes nearly all of the main solid in the one layer within reach, so with a deeper reach it might go on. Near or below the simulated amounts of Cl*, DFT's layers rebuild the face or react, so their saturation is unsure, and a real face may go on reacting.", "rev-vdW-DF2": 0.0, "r²SCAN+rVV10": 0.0, "optB88-vdW": 0.0, "RPBE": 0.0}, {"member": "[CuI]3", "note": "For this halide the functionals may err downhill. rev-vdW-DF2's enthalpy of 1/4 [CuI]4(g) → Cu(s) + 1/2 I2(g) at 25 °C is 0.16 eV, 62% under ωB97M-V's 0.42 (which uses the metal's measured sublimation), and optB88-vdW's is near it. So their growth, above all by the precursor alone, may be false or begin too cold. Any metal from the precursor by itself grows at this compound face's rates, though it would soon cover the face, so such growth may be false. AlI3 leaves as fast as its vapour pressure in the model allows at 75 to 100 °C in optB88-vdW. That rate is an upper bound, and the pressure can be several powers of ten off, so any etching, onset or end of growth there is unsure. In rev-vdW-DF2 CuI's dose is over 10,000 times its vapour pressure at 50 to 175 °C, so it would probably just condense there. The model doesn't let it, so any growth there may be false. At 75 °C in rev-vdW-DF2; 100 °C in r²SCAN+rVV10 the cycles don't settle, but swing, and their mean is given. Such swings need the model's uniform layer, and may not be real. In rev-vdW-DF2 at 50 to 200 °C a dose converts or removes nearly all of the main solid in the one layer within reach, so with a deeper reach it might go on.", "rev-vdW-DF2": 0.0, "r²SCAN+rVV10": 0.0, "optB88-vdW": 0.0, "RPBE": 0.0}], "agreement": {"margin": 25.0, "all methods but RPBE": {"on_each_member's_sign": {"agree": 0, "disagree": 0, "too_close_to_tell": 11}, "on_each_pair's_order": {"agree": 0, "disagree": 0, "too_close_to_tell": 55}}, "all methods": {"on_each_member's_sign": {"agree": 0, "disagree": 0, "too_close_to_tell": 11}, "on_each_pair's_order": {"agree": 0, "disagree": 0, "too_close_to_tell": 55}}, "r²SCAN+rVV10 against rev-vdW-DF2": {"on_each_member's_sign": {"agree": 0, "disagree": 0, "too_close_to_tell": 11}, "on_each_pair's_order": {"agree": 0, "disagree": 0, "too_close_to_tell": 55}, "mean_difference": 0.0, "mean_absolute_difference_as_percent_of_the_mean_size": null, "mean_absolute_difference_in_changes_between_members_as_percent_of_their_mean_size": null}, "optB88-vdW against rev-vdW-DF2": {"on_each_member's_sign": {"agree": 0, "disagree": 0, "too_close_to_tell": 11}, "on_each_pair's_order": {"agree": 0, "disagree": 0, "too_close_to_tell": 55}, "mean_difference": 0.0, "mean_absolute_difference_as_percent_of_the_mean_size": null, "mean_absolute_difference_in_changes_between_members_as_percent_of_their_mean_size": null}, "RPBE against rev-vdW-DF2": {"on_each_member's_sign": {"agree": 0, "disagree": 0, "too_close_to_tell": 11}, "on_each_pair's_order": {"agree": 0, "disagree": 0, "too_close_to_tell": 55}, "mean_difference": 0.0, "mean_absolute_difference_as_percent_of_the_mean_size": null, "mean_absolute_difference_in_changes_between_members_as_percent_of_their_mean_size": null}}}]}